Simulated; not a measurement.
{"material": "R-3 MgPSe₃(0001) on R-3m YOF(0001)", "family": "junctions of semiconductors and insulators", "design": {"substrate": "YOF", "film": "MgPSe3", "fit": 1}, "method": "One abrupt interface between two stoichiometric slabs in vacuum, at 0 K, with the film strained to the substrate. Indices are on the axes of each space group's standard setting. Each crystal was relaxed beforehand in r²SCAN+rVV10 in VASP. The learned potential PET-MAD ranked its faces and endings, and with D3 chose the arrangement, and but for magnetic metals and some other magnets set the film's thinning and inner displacements and each slab's far face, which DFT holds as they are. r²SCAN+rVV10 in our DFT code (PAW, 480 eV, dipole correction) relaxed up to 6 Å on each side of the interface, and the same atoms of each slab alone, for up to three pairs of endings. The values are those of the pair with the highest work of separation less the cost of its two cuts, which is the potential's less what the bare slabs gain in DFT. Band edges are those of the unstrained bulk crystals in HSE06, plus any spin–orbit shift from r²SCAN in VASP, lined up by the atoms' potentials in each slab's middle, and followed to the interface along any field there.", "check_against_measurements": {"summary": "The valence offsets were compared with published measurements on 103 pairs, whatever face was measured, and the conduction offsets on 40, many of them derived from measured gaps. They were 0.91 and 0.93 eV off (root mean square). Half of the valence offsets were within 0.38 eV, but 19 missed by over 1 eV, and the worst by 3.9 eV. Sorted afterwards, those with a face that is said to be made neutral by a partly filled plane, or with a warning of a field, did no better than predicting no change, and those with a gap of over 6 eV were about 1.2 eV off. The work and the dipole are unchecked. About a fifth of the library was added after this comparison: most of its magnets, ordered alloys and semimetals, every crystal of over 24 atoms, and those with Pr, Nd or a noble gas.", "properties": {"valence offset": {"bar": "missed, with a mean error in a change of 0.92 eV, against a bar of 0.35 and 1.76 for predicting no change", "least_change_taken_as_resolved": "0.95 eV"}, "conduction offset": {"bar": "missed, with a mean error in a change of 0.70 eV, against a bar of 0.35 and 1.42 for predicting no change", "least_change_taken_as_resolved": "0.95 eV"}}}, "known_limit": "Our DFT code often warns that a k-mesh, which is shifted off Γ, lacks the crystal's symmetry. For 107 bulk crystals with that warning, the HSE06 gaps were within 0.1 eV of VASP's. Its effect on the slabs is untested.", "warnings": ["Nothing tests how far the two crystals would react in time, or whether this interface could be grown. Other faces, endings or oxygen contents can give very different values."], "substrate": {"formula": "YOF", "space_group": "R-3m", "lattice_lengths_A": [3.786, 3.786, 18.832], "face": "(0001)", "cells_in_the_ending": 1, "outer_planes_before_relaxing": "F, Y at 1.0 Å, O at 1.6 Å", "on_the_relaxed_bare_face": "each element's outermost atom lies at a depth of 0.0 Å for F, 1.1 Å for Y and 1.6 Å for O", "hse06_gap_eV": 6.66, "r2scan_rvv10_gap_without_spin_orbit_coupling_eV": 5.47, "spin_orbit_coupling_included": true, "bare_ionisation_energy_eV": 7.53, "bare_electron_affinity_eV": 0.87}, "film": {"formula": "MgPSe3", "space_group": "R-3", "lattice_lengths_A": [6.392, 6.392, 20.19], "face": "(0001)", "cells_in_the_ending": 1, "outer_planes_before_relaxing": "Se₃, P at 0.6 Å, Mg₂ at 1.7 Å, P at 2.8 Å", "on_the_relaxed_bare_face": "each element's outermost atom lies at a depth of 0.0 Å for Se, 0.6 Å for P and 1.7 Å for Mg", "note": "The lattice lengths are the unstrained crystal's, and the bare levels the strained film's.", "hse06_gap_eV": 3.0, "r2scan_rvv10_gap_without_spin_orbit_coupling_eV": 2.45, "spin_orbit_coupling_included": true, "bare_ionisation_energy_eV": 6.7, "bare_electron_affinity_eV": 3.69}, "fit": "1 cell of MgPSe₃(0001) on 3 of YOF(0001), with [1-210] along [10-10], in 37.2 Å² and 84 atoms; the film is strained by +2.6% and +2.6% in the plane and −1.3% along its normal", "values": {"valence_offset_eV": 0.53, "conduction_offset_eV": -3.13, "work_of_separation_J_per_m2": 0.35, "shortest_distance_across_A": 3.28, "interface_dipole_eV": -0.31, "alignment": "straddling (type I), with the lower conduction edge in MgPSe₃ and the higher valence edge in MgPSe₃"}, "standard_errors": {}, "definitions": {"valence_offset_eV": "The film's valence edge less the substrate's.", "conduction_offset_eV": "The film's conduction edge less the substrate's.", "work_of_separation_J_per_m2": "The energy to part the interface into two relaxed slabs, with the film still strained.", "shortest_distance_across_A": "The shortest distance between an atom of the substrate and one of the film.", "interface_dipole_eV": "How far joining raises the film's levels against the substrate's, from where a common vacuum level puts them."}, "search": ["the learned potential PET-MAD, with D3's dispersion, relaxed 32 placings, and has a work of separation of 0.44 J/m² for this one", "YOF ends, before relaxing and in one cell of its face, in F, Y at 1.0 Å, O at 1.6 Å", "MgPSe₃ ends, before relaxing and in one cell of its face, in Se₃, P at 0.6 Å, Mg₂ at 1.7 Å, P at 2.8 Å"], "other_endings": [], "bonding": "shortest distance across 3.28 Å (Se–F, the film's atom first); contacts within 1.17 times their covalent radii and 0.7 Å of both atoms' shortest: Se–Y 8.1 per nm² at 3.51 Å", "structure": {"cell_A": [[0.0, 6.558, 0.0], [-5.679, -3.279, 0.0], [0.0, 0.0, 50.4]], "symbols": "F Y O O Y F F Y O O Y F F Y O O Y F F Y O O Y F F Y O O Y F F Y O O Y F F Y O O Y F F Y O O Y F F Y O O Y F Se Se Se P Mg Mg P Se Se Se Se Se Se P Mg Mg P Se Se Se Se Se Se P Mg Mg P Se Se Se", "substrate_atoms": 54, "positions_from_the_learned_potential_A": [[-1.89, 1.1, 6.92], [-3.79, 2.19, 7.98], [-3.78, 0.0, 8.55], [-3.79, 2.19, 10.24], [-0.0, 0.0, 10.8], [-1.89, 1.09, 11.86], [-1.89, 3.28, 13.22], [-1.89, 1.09, 14.26], [-3.79, 2.19, 14.82], [-1.89, 1.09, 16.54], [-3.79, 2.19, 17.09], [-3.79, 0.0, 18.14], [-3.79, 2.19, 19.53], [-0.0, -0.0, 20.58], [-1.89, 1.09, 21.14], [-1.89, 3.28, 22.83], [-1.9, 1.09, 23.4], [-3.77, 2.18, 24.45], [-3.78, -2.18, 6.92], [-5.68, -1.09, 7.98], [-5.68, 3.28, 8.55], [-5.68, -1.09, 10.24], [-1.89, 3.28, 10.8], [-3.79, 4.37, 11.86], [-3.79, -0.0, 13.22], [-3.79, 4.37, 14.26], [-5.68, -1.09, 14.82], [-3.79, 4.37, 16.54], [-5.68, -1.09, 17.09], [-5.68, 3.28, 18.14], [-5.68, -1.09, 19.53], [-1.89, 3.28, 20.58], [-3.79, 4.37, 21.14], [-3.79, -0.0, 22.82], [-3.79, -2.18, 23.4], [-0.0, 2.2, 24.45], [-5.68, 1.1, 6.92], [-1.89, 5.46, 7.98], [-1.89, 3.28, 8.55], [-1.89, -1.09, 10.24], [-3.79, 0.0, 10.8], [-5.68, 1.09, 11.86], [-0.0, 6.56, 13.22], [-5.68, 1.09, 14.26], [-1.89, 5.46, 14.82], [-0.0, 4.37, 16.54], [-1.89, 5.46, 17.09], [-1.89, 3.28, 18.14], [-1.89, -1.09, 19.53], [-3.79, -0.0, 20.58], [-0.0, 4.37, 21.14], [-0.0, -0.0, 22.84], [-0.0, 4.37, 23.4], [-1.91, -1.1, 24.45], [-5.63, -1.05, 43.48], [-1.94, -1.07, 43.48], [-3.77, 2.13, 43.48], [-3.78, 0.0, 42.9], [-0.0, 0.0, 41.8], [-1.89, 3.28, 41.78], [-3.79, 0.0, 40.69], [-1.93, 1.06, 40.11], [-5.62, 1.08, 40.11], [-3.8, -2.12, 40.11], [-3.74, 2.23, 36.86], [-0.06, 2.19, 36.86], [-1.87, 5.41, 36.86], [-1.89, 3.28, 36.28], [-3.78, -0.01, 35.2], [-5.68, 3.27, 35.15], [-1.89, 3.28, 34.07], [-0.03, 4.32, 33.49], [-3.72, 4.36, 33.49], [-1.91, 1.15, 33.49], [-1.85, -1.05, 30.22], [-3.85, 2.21, 30.22], [-5.67, -1.15, 30.22], [-0.0, 0.0, 29.63], [-1.9, 3.28, 28.57], [-3.79, 0.0, 28.55], [-0.01, 0.0, 27.43], [-3.82, 4.35, 26.88], [-1.86, 1.08, 26.88], [-0.01, 4.41, 26.88]], "relaxed_positions_A": [[-1.89, 1.1, 6.92], [-3.79, 2.19, 7.98], [-3.78, 0.0, 8.55], [-3.79, 2.19, 10.24], [-0.0, 0.0, 10.8], [-1.89, 1.09, 11.86], [-1.89, 3.28, 13.22], [-1.89, 1.09, 14.26], [-3.79, 2.19, 14.82], [-1.89, 1.09, 16.54], [-3.79, 2.19, 17.09], [-3.79, 0.0, 18.14], [-3.79, 2.19, 19.51], [-0.0, -0.0, 20.56], [-1.89, 1.09, 21.12], [-1.89, 3.28, 22.8], [-1.9, 1.09, 23.37], [-3.77, 2.18, 24.42], [-3.78, -2.18, 6.92], [-5.68, -1.09, 7.98], [-5.68, 3.28, 8.55], [-5.68, -1.09, 10.24], [-1.89, 3.28, 10.8], [-3.79, 4.37, 11.86], [-3.79, 0.0, 13.22], [-3.79, 4.37, 14.26], [-5.68, -1.09, 14.82], [-3.79, 4.37, 16.54], [-5.68, -1.09, 17.09], [-5.68, 3.28, 18.14], [-5.68, -1.09, 19.51], [-1.89, 3.28, 20.55], [-3.79, 4.37, 21.12], [-3.79, -0.0, 22.8], [-3.78, -2.18, 23.37], [-0.0, 2.2, 24.42], [-5.68, 1.1, 6.92], [-1.89, 5.46, 7.98], [-1.89, 3.28, 8.55], [-1.89, -1.09, 10.24], [-3.79, 0.0, 10.8], [-5.68, 1.09, 11.86], [0.0, 6.56, 13.22], [-5.68, 1.09, 14.26], [-1.89, 5.46, 14.82], [0.0, 4.37, 16.54], [-1.89, 5.46, 17.09], [-1.89, 3.28, 18.14], [-1.89, -1.09, 19.51], [-3.79, -0.0, 20.55], [-0.0, 4.37, 21.12], [-0.0, -0.0, 22.81], [-0.0, 4.37, 23.37], [-1.91, -1.1, 24.42], [-5.64, -1.05, 43.51], [-1.95, -1.07, 43.51], [-3.78, 2.14, 43.51], [-3.79, 0.01, 42.93], [-0.0, 0.01, 41.83], [-1.9, 3.29, 41.81], [-3.79, 0.01, 40.72], [-1.94, 1.06, 40.14], [-5.63, 1.08, 40.14], [-3.81, -2.12, 40.14], [-3.75, 2.23, 36.89], [-0.06, 2.19, 36.89], [-1.87, 5.41, 36.89], [-1.89, 3.28, 36.31], [-3.79, -0.0, 35.23], [-5.68, 3.28, 35.18], [-1.89, 3.28, 34.1], [-0.03, 4.32, 33.51], [-3.72, 4.36, 33.52], [-1.92, 1.15, 33.52], [-1.85, -1.05, 30.24], [-3.85, 2.2, 30.24], [-5.67, -1.15, 30.24], [-0.0, -0.0, 29.65], [-1.9, 3.28, 28.57], [-3.79, -0.0, 28.54], [-0.0, -0.0, 27.44], [-3.83, 4.34, 26.88], [-1.85, 1.08, 26.88], [-0.01, 4.42, 26.88]], "largest_force_eV_per_A": 0.032}, "run_times": ["structure search with the learned potential PET-MAD and D3 (84 atoms): 175 s on 16 vCPUs (AMD EPYC).", "r²SCAN+rVV10 potentials and edges of a bulk crystal in our DFT code, 2 runs (6 to 10 atoms): 7 to 11 s each on 16 vCPUs (AMD EPYC).", "HSE06 band edges of a bulk crystal in our DFT code, 2 runs (6 to 10 atoms): 9 to 19 s each on 16 vCPUs (AMD EPYC, Intel Xeon).", "r²SCAN+rVV10 relaxation of a slab in our DFT code, 3 runs (30 to 84 atoms): 47 to 243 s each on 16 vCPUs (AMD EPYC, Intel Xeon).", "r²SCAN+rVV10 single point of a slab in our DFT code, 3 runs (30 to 84 atoms): 19 to 103 s each on 16 vCPUs (AMD EPYC, Intel Xeon)."]}